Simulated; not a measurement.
{"formula": "CuMnCrSe4", "space_group": "Imma", "property": "a calculation that gave no result", "of": {"calculation": "magnetocrystalline anisotropy", "settings": {"functional": "r2SCAN", "self-consistent": false}}, "method": {"name": "magnetocrystalline anisotropy, for the crystal as relaxed in r²SCAN", "program": "dft"}, "notes": ["The remaining notes are on the crystal's structure and ground state.", "Without a U, r²SCAN can turn an insulating sulfide or selenide with moments into a metal, as r²SCAN did GaV₄S₈ in our tests, though most such metals had no gap in HSE06 either.", "r²SCAN can give a metal moments that are too large, or that the real one lacks, and can choose the wrong order."], "structure": {"cell": {"a": 7.415, "b": 7.343, "c": 10.34}, "sites": [["Cu", "4e", 0, 0.25, 0.6215], ["Mn", "4c", 0.25, 0.25, 0.25], ["Cr", "4a", 0, 0, 0], ["Se", "8h", 0, 0.0137, 0.2442], ["Se", "8i", 0.2331, 0.25, 0.0073]], "relaxed_in": "r²SCAN", "starting_structure": "a guess, made by putting other elements into another crystal's structure, and relaxing or resizing it with learned potentials"}, "ground_state": {"method": "r²SCAN", "program": "dft", "energy_above_hull_meV_per_atom": 0, "magnetic_order": "ferromagnetic"}, "notes_on_the_results": {"notes": ["The anisotropy is not settled, since the spins' response to spin–orbit coupling comes out unstable. An unstable response may be the method's fault, or the calculated collinear order may be no minimum."]}, "run_times": {"this_calculation": ["r²SCAN single point with force-theorem magnetic anisotropy, stopped by an error, 3 runs (14 atoms, 5×5×5 k-mesh, spin-polarised): 53 s to 3.2 min each on 16 vCPUs, summing to 5.2 min."]}}